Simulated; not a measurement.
{"material": "Fddd TiSi₂(010) on P2₁/c Bi₂O₃(10-1)", "family": "metals on semiconductors and insulators", "design": {"substrate": "Bi2O3", "film": "TiSi2", "fit": 1}, "method": "One abrupt interface between two stoichiometric slabs in vacuum, at 0 K, with the film strained to the substrate. Indices are on the axes of each space group's standard setting. Each crystal was relaxed beforehand in r²SCAN+rVV10 in VASP. The learned potential PET-MAD ranked its faces and endings, and with D3 chose the arrangement, and but for magnetic metals and some other magnets set the film's thinning and inner displacements and each slab's far face, which DFT holds as they are. r²SCAN+rVV10 in our DFT code (PAW, 480 eV, dipole correction) relaxed up to 6 Å on each side of the interface, and the same atoms of each slab alone, for up to three pairs of endings. The values are those of the pair with the highest work of separation less the cost of its two cuts, which is the potential's less what the bare slabs gain in DFT. Band edges are those of the unstrained bulk crystals in HSE06, plus any spin–orbit shift, lined up by the atoms' potentials in each slab's middle, and followed to the interface along any field there. The spin–orbit shifts of Bi₂O₃ are HSE06's own, on that build. They're how far the whole zone's edges move, against the mean potential, when the coupling is turned on.", "check_against_measurements": {"summary": "The barriers were compared with published measurements on 249 pairs, whatever face was measured and with a pair's two barriers related by its measured gap, and were 0.45 eV off for electrons and 0.53 for holes (root mean square), with the largest misses on wide gaps. Their differences between two substrates under one metal beat predicting none, though for electrons only narrowly without the gaps of over 5 eV, but those between two metals on one substrate didn't: they were 0.44 eV off against 0.38, though 70% of those measured at 0.2 eV or more had the right sign. The works were compared with those of 62 pairs, mostly from liquid drops on ceramics or glass and then raised by 28% (the median by which the solid metals' calculated surface energies exceed their liquids' measured surface tensions), and were 0.76 J/m² too high on average, most of all on nitrides, SiC and diamond, and their differences were worse than predicting none (1.04 against 0.54 J/m²). The dipole is unchecked. Where two metals' barriers were calculated to differ by 0.65 eV or more, the measured difference was typically a third of that, so a ranking of metals is the calculation's, and may not hold in real contacts. The 25 electron barriers that were calculated at 0.6 eV or less, with 1.5 eV or more for holes, were 0.5 eV too low on average. About a fifth of the library was added after this comparison: most of its magnets, ordered alloys and semimetals, every crystal of over 24 atoms, and those with Pr, Nd or a noble gas. Eleven electron barriers with those metals, seven of them Cr's, were then 0.77 eV off, or 0.43 without Cr on BN, which was 2.2 eV too low. Three more were stopped unfinished.", "properties": {"electron barrier": {"bar": "missed, with an error in a change of substrate of 0.63 eV, against a bar of 0.40 and 1.31 for predicting no change", "least_change_taken_as_resolved": "0.65 eV"}, "hole barrier": {"bar": "missed, with an error in a change of substrate of 0.80 eV, against a bar of 0.40 and 1.71 for predicting no change", "least_change_taken_as_resolved": "0.8 eV"}}, "failed": {"a barrier's change between two metals on one substrate": "an error of 0.44 eV, against a bar of 0.40 and 0.38 for predicting no change", "work of separation": "an error in a change of 1.04 J/m², against a bar of 0.45 and 0.54 for predicting no change"}}, "known_limit": "Against measurements of liquid metals on crystals with a gap, this method's works of separation did worse than predicting no change. They are those of ideal, clean faces, and can be many times the measured ones, above all on diamond, SiC and nitrides.", "warnings": ["Nothing tests how far the two crystals would react in time, or whether this interface could be grown. Other faces, endings or oxygen contents can give very different values."], "caution": "Some of these results are doubtful; see the notes after them.", "substrate": {"formula": "Bi2O3", "space_group": "P2_1/c", "lattice_lengths_A": [5.869, 8.058, 7.445], "face": "(10-1)", "cells_in_the_ending": 1, "outer_planes_before_relaxing": "BiO, BiO at 0.7 Å, O at 1.0 Å, O₂ at 1.9 Å (the cut goes through a plane of Bi₂O₂, and leaves it partly filled, with BiO)", "on_the_relaxed_bare_face": "each element's outermost atom lies at a depth of 0.0 Å for O and 0.1 Å for Bi", "hse06_gap_eV": 2.94, "r2scan_rvv10_gap_without_spin_orbit_coupling_eV": 2.6, "spin_orbit_coupling_included": true, "bare_ionisation_energy_eV": 5.43, "bare_electron_affinity_eV": 2.49}, "film": {"formula": "TiSi2", "space_group": "Fddd", "lattice_lengths_A": [4.777, 8.226, 8.508], "face": "(010)", "cells_in_the_ending": 1, "outer_planes_before_relaxing": "Si, Ti at 0.7 Å, Si at 1.4 Å, Si at 2.1 Å", "on_the_relaxed_bare_face": "each element's outermost atom lies at a depth of 0.0 Å for Si and 0.5 Å for Ti", "note": "The lattice lengths are the unstrained crystal's, and the bare levels the strained film's.", "bare_work_function_eV": 4.43}, "fit": "6 cells of TiSi₂(010) on 2 of Bi₂O₃(10-1), with [30-1] along [010], in 120.8 Å² and 248 atoms; the film is strained by +2.7% and −3.5% in the plane and +0.3% along its normal", "values": {"electron_barrier_eV": 0.84, "hole_barrier_eV": 2.1, "work_of_separation_J_per_m2": 1.39, "shortest_distance_across_A": 1.63, "interface_dipole_eV": 1.1}, "standard_errors": {}, "definitions": {"electron_barrier_eV": "The substrate's conduction edge less the Fermi level.", "hole_barrier_eV": "The Fermi level less the substrate's valence edge.", "work_of_separation_J_per_m2": "The energy to part the interface into two relaxed slabs, with the film still strained.", "shortest_distance_across_A": "The shortest distance between an atom of the substrate and one of the film.", "interface_dipole_eV": "How far joining raises the film's levels against the substrate's, from where a common vacuum level puts them."}, "search": ["the learned potential PET-MAD, with D3's dispersion, relaxed 32 placings, and has a work of separation of 1.51 J/m² for this one", "Bi₂O₃ ends, before relaxing and in one cell of its face, in BiO, BiO at 0.7 Å, O at 1.0 Å, O₂ at 1.9 Å (the cut goes through a plane of Bi₂O₂, and leaves it partly filled, with BiO)", "TiSi₂ ends, before relaxing and in one cell of its face, in Si, Ti at 0.7 Å, Si at 1.4 Å, Si at 2.1 Å"], "other_endings": [], "bonding": "shortest distance across 1.63 Å (Si–O, the film's atom first); contacts within 1.17 times their covalent radii and 0.7 Å of both atoms' shortest: Si–O 1.7 per nm² at 1.63–1.68 Å, Ti–O 3.3 per nm² at 1.80–2.01 Å, Si–Bi 3.3 per nm² at 2.81–3.02 Å, Ti–Bi 1.7 per nm² at 2.95–3.22 Å", "structure": {"cell_A": [[0.0, 8.058, 0.0], [-14.99, 0.0, 0.0], [0.0, 0.0, 44.8]], "symbols": "Bi O Bi O O O O Bi Bi O O Bi Bi O O O O Bi Bi O O Bi Bi O O O O Bi Bi O O Bi Bi O O O O Bi Bi O O Bi Bi O O O O Bi Bi O O Bi Bi O O O O Bi Bi O O Bi Bi O O O O Bi O Bi Bi O Bi O O O O Bi Bi O O Bi Bi O O O O Bi Bi O O Bi Bi O O O O Bi Bi O O Bi Bi O O O O Bi Bi O O Bi Bi O O O O Bi Bi O O Bi Bi O O O O Bi Bi O O Bi Bi O O O O Bi O Bi Si Ti Si Si Ti Si Si Ti Si Si Ti Si Si Ti Si Si Ti Si Si Ti Si Si Ti Si Si Ti Si Si Ti Si Si Ti Si Si Ti Si Si Ti Si Si Ti Si Si Ti Si Si Ti Si Si Ti Si Si Ti Si Si Ti Si Si Ti Si Si Ti Si Si Ti Si Si Ti Si Si Ti Si Si Ti Si Si Ti Si Si Ti Si Si Ti Si Si Ti Si Si Ti Si Si Ti Si Si Ti Si Si Ti Si Si Ti Si Si Ti Si Si Ti Si", "substrate_atoms": 140, "positions_from_the_learned_potential_A": [[-2.25, 4.45, 6.78], [-0.09, 3.69, 6.67], [-6.54, 5.33, 7.37], [-4.41, 4.64, 7.58], [-1.32, 6.12, 7.69], [-5.39, 1.76, 8.75], [-2.17, 3.45, 8.6], [-0.13, 2.29, 8.81], [-4.8, 7.83, 9.31], [-6.64, 4.28, 9.21], [-2.56, 0.3, 9.46], [-4.3, 3.64, 9.48], [-1.56, 6.57, 9.9], [-6.99, 7.62, 10.13], [-3.75, 5.73, 10.39], [-0.35, 2.38, 11.02], [-4.62, 0.34, 11.36], [-2.72, 1.5, 11.57], [-7.4, 4.37, 11.98], [-1.59, 7.82, 12.04], [-5.19, 3.8, 12.09], [-6.88, 0.35, 12.13], [-4.05, 5.54, 12.56], [-2.15, 4.41, 12.82], [-6.41, 6.44, 13.04], [-2.98, 1.62, 13.79], [-7.25, 3.64, 14.01], [-5.34, 2.52, 14.26], [-2.47, 7.69, 14.68], [-4.21, 4.29, 14.71], [-0.26, 0.26, 14.8], [-2.0, 3.66, 14.83], [-6.63, 6.55, 15.25], [-4.72, 7.67, 15.51], [-1.49, 5.65, 15.73], [-5.55, 2.41, 16.48], [-2.32, 0.38, 16.7], [-0.42, 1.51, 16.95], [-5.04, 4.4, 17.37], [-6.79, 7.8, 17.4], [-2.83, 3.77, 17.49], [-4.58, 0.37, 17.52], [-1.71, 5.54, 17.94], [-7.29, 4.41, 18.19], [-4.06, 6.44, 18.42], [-0.63, 1.62, 19.17], [-4.9, 3.64, 19.39], [-2.99, 2.52, 19.64], [-0.14, 7.69, 20.1], [-1.87, 4.25, 20.12], [-5.45, 0.22, 20.13], [-7.14, 3.68, 20.21], [-4.34, 6.51, 20.6], [-2.38, 7.6, 20.85], [-6.7, 5.7, 21.12], [-3.08, 2.35, 21.86], [-7.54, 0.47, 22.0], [-5.6, 1.48, 22.26], [-2.74, 4.37, 22.73], [-4.5, 7.77, 22.71], [-0.23, 3.65, 23.08], [-2.28, 0.35, 22.8], [-6.52, 5.65, 23.32], [-4.87, 4.35, 23.07], [-1.68, 6.47, 24.1], [-5.99, 1.65, 24.42], [-2.57, 3.26, 24.53], [-0.59, 2.37, 24.83], [-6.8, 4.79, 25.83], [-4.26, 2.39, 25.73], [-9.74, 4.45, 6.78], [-7.58, 3.69, 6.67], [-14.03, 5.33, 7.37], [-11.91, 4.64, 7.58], [-8.82, 6.12, 7.69], [-12.89, 1.76, 8.75], [-9.67, 3.45, 8.6], [-7.62, 2.29, 8.81], [-12.3, 7.83, 9.31], [-14.13, 4.28, 9.21], [-10.06, 0.3, 9.46], [-11.79, 3.64, 9.48], [-9.05, 6.57, 9.9], [-14.48, 7.62, 10.13], [-11.25, 5.73, 10.39], [-7.85, 2.38, 11.02], [-12.11, 0.34, 11.36], [-10.22, 1.5, 11.57], [-14.9, 4.37, 11.98], [-9.09, 7.82, 12.04], [-12.69, 3.8, 12.09], [-14.38, 0.35, 12.13], [-11.55, 5.54, 12.56], [-9.64, 4.41, 12.82], [-13.91, 6.44, 13.04], [-10.48, 1.62, 13.79], [-14.74, 3.64, 14.01], [-12.83, 2.52, 14.26], [-9.96, 7.69, 14.68], [-11.71, 4.29, 14.71], [-7.75, 0.26, 14.8], [-9.5, 3.66, 14.83], [-14.12, 6.55, 15.25], [-12.21, 7.67, 15.51], [-8.99, 5.65, 15.73], [-13.05, 2.41, 16.48], [-9.82, 0.38, 16.7], [-7.91, 1.51, 16.95], [-12.54, 4.4, 17.37], [-14.28, 7.8, 17.4], [-10.32, 3.77, 17.49], [-12.07, 0.37, 17.52], [-9.2, 5.54, 17.94], [-14.79, 4.41, 18.19], [-11.56, 6.44, 18.42], [-8.13, 1.62, 19.17], [-12.39, 3.64, 19.39], [-10.49, 2.52, 19.64], [-7.66, 7.69, 20.0], [-9.39, 4.25, 20.28], [-12.88, 0.25, 20.32], [-14.62, 3.66, 20.22], [-11.71, 6.47, 20.65], [-9.89, 7.7, 20.81], [-14.12, 5.64, 21.21], [-10.9, 2.16, 21.75], [-0.11, 0.44, 22.07], [-12.88, 1.33, 22.25], [-10.0, 4.43, 23.0], [-11.89, 7.6, 22.81], [-7.73, 3.79, 23.29], [-9.68, 0.24, 22.87], [-14.04, 5.45, 23.41], [-12.25, 4.4, 23.41], [-9.1, 6.3, 23.31], [-13.57, 1.11, 25.65], [-9.87, 4.17, 25.41], [-7.76, 2.65, 25.16], [-14.61, 4.08, 25.7], [-11.82, 2.63, 25.32], [-0.58, 3.52, 38.13], [-0.52, 0.46, 37.6], [-14.15, 2.42, 36.6], [-1.77, 2.44, 36.33], [-0.5, 4.46, 35.49], [-0.5, 0.42, 34.84], [-14.25, 2.45, 34.12], [-1.75, 2.45, 33.54], [-0.5, 4.46, 32.73], [-0.5, 0.43, 32.2], [-14.24, 2.45, 31.39], [-1.74, 2.44, 30.72], [-0.47, 4.47, 30.1], [-0.51, 0.48, 29.43], [-1.76, 6.47, 28.77], [-1.74, 2.43, 28.04], [-0.42, 4.52, 27.29], [-1.82, 6.73, 25.71], [-5.57, 3.52, 38.13], [-5.52, 0.46, 37.6], [-4.16, 2.42, 36.6], [-6.77, 2.44, 36.33], [-5.49, 4.46, 35.49], [-5.5, 0.42, 34.84], [-4.25, 2.45, 34.12], [-6.75, 2.45, 33.54], [-5.5, 4.46, 32.73], [-5.5, 0.43, 32.2], [-4.24, 2.45, 31.39], [-6.75, 2.45, 30.75], [-5.5, 4.45, 30.1], [-5.49, 0.44, 29.51], [-6.72, 6.49, 28.77], [-6.7, 2.39, 28.16], [-5.48, 4.46, 27.31], [-5.52, 7.83, 26.87], [-3.07, 7.55, 38.13], [-3.02, 4.48, 37.6], [-1.66, 6.45, 36.6], [-4.27, 6.47, 36.33], [-3.0, 0.43, 35.49], [-3.0, 4.45, 34.84], [-1.75, 6.48, 34.12], [-4.25, 6.48, 33.54], [-3.0, 0.43, 32.73], [-3.0, 4.46, 32.2], [-1.73, 6.48, 31.4], [-4.23, 6.47, 30.85], [-2.99, 0.44, 30.1], [-2.98, 4.43, 29.46], [-4.21, 2.41, 28.68], [-4.29, 6.45, 28.42], [-3.04, 0.31, 27.32], [-2.99, 5.06, 26.88], [-10.57, 3.52, 38.13], [-10.52, 0.46, 37.6], [-9.16, 2.42, 36.6], [-11.76, 2.44, 36.33], [-10.49, 4.46, 35.49], [-10.5, 0.42, 34.84], [-9.25, 2.45, 34.12], [-11.74, 2.45, 33.54], [-10.5, 4.46, 32.73], [-10.49, 0.43, 32.2], [-9.25, 2.45, 31.35], [-11.76, 2.47, 30.77], [-10.48, 4.47, 30.08], [-10.5, 0.49, 29.51], [-11.76, 6.56, 28.79], [-11.73, 2.5, 28.21], [-10.38, 4.52, 27.16], [-10.38, 0.59, 26.86], [-8.07, 7.55, 38.13], [-8.02, 4.48, 37.6], [-6.66, 6.45, 36.6], [-9.26, 6.47, 36.33], [-7.99, 0.43, 35.49], [-8.0, 4.45, 34.84], [-6.75, 6.48, 34.12], [-9.25, 6.48, 33.54], [-8.0, 0.43, 32.73], [-8.0, 4.46, 32.2], [-6.74, 6.47, 31.41], [-9.23, 6.47, 30.84], [-7.99, 0.43, 30.1], [-8.0, 4.44, 29.38], [-9.23, 2.42, 28.48], [-9.43, 6.55, 28.4], [-7.96, 0.27, 27.36], [-7.86, 5.71, 26.83], [-13.07, 7.55, 38.13], [-13.02, 4.48, 37.6], [-11.66, 6.45, 36.6], [-14.26, 6.47, 36.33], [-12.99, 0.43, 35.49], [-13.0, 4.45, 34.84], [-11.75, 6.48, 34.12], [-14.24, 6.48, 33.54], [-12.99, 0.43, 32.73], [-12.99, 4.46, 32.2], [-11.75, 6.47, 31.42], [-14.24, 6.48, 30.75], [-13.02, 0.44, 30.1], [-12.97, 4.45, 29.45], [-14.23, 2.46, 28.63], [-0.08, 7.07, 27.27], [-12.97, 0.44, 27.22], [-12.96, 5.71, 27.08]], "relaxed_positions_A": [[-2.25, 4.45, 6.78], [-0.09, 3.69, 6.67], [-6.54, 5.33, 7.37], [-4.41, 4.64, 7.58], [-1.32, 6.12, 7.69], [-5.39, 1.76, 8.75], [-2.17, 3.45, 8.6], [-0.13, 2.29, 8.81], [-4.8, 7.83, 9.31], [-6.64, 4.28, 9.21], [-2.56, 0.3, 9.46], [-4.3, 3.64, 9.48], [-1.56, 6.57, 9.9], [-6.99, 7.62, 10.13], [-3.75, 5.73, 10.39], [-0.35, 2.38, 11.02], [-4.62, 0.34, 11.36], [-2.72, 1.5, 11.57], [-7.4, 4.37, 11.98], [-1.59, 7.82, 12.04], [-5.19, 3.8, 12.09], [-6.88, 0.35, 12.13], [-4.05, 5.54, 12.56], [-2.15, 4.41, 12.82], [-6.41, 6.44, 13.04], [-2.98, 1.62, 13.79], [-7.25, 3.64, 14.01], [-5.34, 2.52, 14.26], [-2.47, 7.69, 14.68], [-4.21, 4.29, 14.71], [-0.26, 0.26, 14.8], [-2.0, 3.66, 14.83], [-6.63, 6.55, 15.25], [-4.72, 7.67, 15.51], [-1.49, 5.65, 15.73], [-5.55, 2.41, 16.48], [-2.32, 0.38, 16.7], [-0.42, 1.51, 16.95], [-5.04, 4.4, 17.37], [-6.79, 7.8, 17.4], [-2.83, 3.77, 17.49], [-4.58, 0.37, 17.52], [-1.71, 5.54, 17.94], [-7.29, 4.41, 18.19], [-4.06, 6.44, 18.42], [-0.63, 1.62, 19.17], [-4.9, 3.64, 19.39], [-2.99, 2.52, 19.64], [-0.19, 7.7, 20.13], [-1.85, 4.27, 20.06], [-5.48, 0.21, 20.12], [-7.11, 3.66, 20.22], [-4.37, 6.53, 20.61], [-2.47, 7.69, 20.86], [-6.66, 5.66, 21.11], [-3.01, 2.41, 21.85], [-7.63, 0.48, 21.87], [-5.83, 1.38, 22.62], [-2.68, 4.44, 22.72], [-4.58, 7.69, 22.75], [0.03, 3.7, 23.01], [-2.41, 0.41, 22.81], [-6.49, 5.65, 23.33], [-4.73, 4.49, 23.16], [-1.75, 6.42, 24.13], [-6.87, 0.93, 24.46], [-2.34, 3.4, 24.54], [-0.42, 2.41, 24.63], [-6.71, 4.96, 25.89], [-4.17, 2.36, 25.56], [-9.74, 4.45, 6.78], [-7.58, 3.69, 6.67], [-14.03, 5.33, 7.37], [-11.91, 4.64, 7.58], [-8.82, 6.12, 7.69], [-12.89, 1.76, 8.75], [-9.67, 3.45, 8.6], [-7.62, 2.29, 8.81], [-12.3, 7.83, 9.31], [-14.13, 4.28, 9.21], [-10.06, 0.3, 9.46], [-11.79, 3.64, 9.48], [-9.05, 6.57, 9.9], [-14.48, 7.62, 10.13], [-11.25, 5.73, 10.39], [-7.85, 2.38, 11.02], [-12.11, 0.34, 11.36], [-10.22, 1.5, 11.57], [-14.9, 4.37, 11.98], [-9.09, 7.82, 12.04], [-12.69, 3.8, 12.09], [-14.38, 0.35, 12.13], [-11.55, 5.54, 12.56], [-9.64, 4.41, 12.82], [-13.91, 6.44, 13.04], [-10.48, 1.62, 13.79], [-14.74, 3.64, 14.01], [-12.83, 2.52, 14.26], [-9.96, 7.69, 14.68], [-11.71, 4.29, 14.71], [-7.75, 0.26, 14.8], [-9.5, 3.66, 14.83], [-14.12, 6.55, 15.25], [-12.21, 7.67, 15.51], [-8.99, 5.65, 15.73], [-13.05, 2.41, 16.48], [-9.82, 0.38, 16.7], [-7.91, 1.51, 16.95], [-12.54, 4.4, 17.37], [-14.28, 7.8, 17.4], [-10.32, 3.77, 17.49], [-12.07, 0.37, 17.52], [-9.2, 5.54, 17.94], [-14.79, 4.41, 18.19], [-11.56, 6.44, 18.42], [-8.13, 1.62, 19.17], [-12.39, 3.64, 19.39], [-10.49, 2.52, 19.64], [-7.62, 7.68, 19.94], [-9.38, 4.24, 20.29], [-12.94, 0.26, 20.3], [-14.63, 3.68, 20.23], [-11.7, 6.45, 20.64], [-9.94, 7.7, 20.78], [-14.19, 5.71, 21.2], [-10.89, 2.15, 21.74], [-0.17, 0.49, 22.07], [-12.87, 1.31, 22.23], [-9.96, 4.23, 23.01], [-11.97, 7.57, 22.78], [-7.45, 3.7, 23.34], [-9.65, 0.11, 22.85], [-13.89, 5.58, 23.35], [-12.08, 4.62, 23.0], [-9.11, 6.14, 23.08], [-13.43, 1.07, 25.65], [-9.94, 4.38, 25.48], [-7.71, 2.69, 25.29], [-14.6, 3.94, 25.77], [-11.75, 2.65, 25.45], [-0.51, 3.54, 38.24], [-0.46, 0.48, 37.7], [-14.09, 2.45, 36.71], [-1.71, 2.46, 36.43], [-0.44, 4.48, 35.59], [-0.44, 0.45, 34.95], [-14.18, 2.47, 34.23], [-1.69, 2.47, 33.65], [-0.44, 4.48, 32.84], [-0.44, 0.46, 32.31], [-14.18, 2.47, 31.46], [-1.68, 2.47, 30.82], [-0.41, 4.49, 30.16], [-0.45, 0.47, 29.47], [-1.72, 6.47, 28.83], [-1.67, 2.48, 28.13], [-0.32, 4.53, 27.34], [-1.92, 6.6, 25.74], [-5.51, 3.54, 38.24], [-5.46, 0.48, 37.7], [-4.1, 2.45, 36.71], [-6.7, 2.46, 36.43], [-5.43, 4.48, 35.59], [-5.44, 0.45, 34.95], [-4.19, 2.47, 34.23], [-6.69, 2.47, 33.65], [-5.44, 4.48, 32.84], [-5.43, 0.46, 32.31], [-4.18, 2.46, 31.46], [-6.69, 2.48, 30.86], [-5.43, 4.45, 30.17], [-5.42, 0.48, 29.61], [-6.55, 6.49, 28.82], [-6.64, 2.4, 28.2], [-5.39, 4.44, 27.32], [-5.39, 8.06, 27.01], [-3.01, 7.57, 38.24], [-2.96, 4.51, 37.7], [-1.6, 6.47, 36.71], [-4.2, 6.49, 36.43], [-2.93, 0.45, 35.59], [-2.94, 4.48, 34.95], [-1.69, 6.5, 34.23], [-4.19, 6.5, 33.65], [-2.94, 0.46, 32.84], [-2.94, 4.48, 32.31], [-1.68, 6.5, 31.47], [-4.17, 6.48, 30.88], [-2.92, 0.45, 30.16], [-2.93, 4.44, 29.55], [-4.15, 2.42, 28.61], [-4.15, 6.46, 28.31], [-2.92, 0.39, 27.36], [-2.9, 4.73, 26.9], [-10.51, 3.54, 38.24], [-10.45, 0.48, 37.7], [-9.1, 2.45, 36.71], [-11.7, 2.46, 36.43], [-10.43, 4.48, 35.59], [-10.43, 0.45, 34.95], [-9.19, 2.47, 34.23], [-11.68, 2.47, 33.65], [-10.43, 4.48, 32.84], [-10.43, 0.46, 32.31], [-9.19, 2.47, 31.42], [-11.7, 2.49, 30.87], [-10.42, 4.51, 30.18], [-10.43, 0.54, 29.59], [-11.7, 6.61, 28.85], [-11.69, 2.56, 28.25], [-10.37, 4.6, 27.24], [-10.26, 0.69, 26.87], [-8.01, 7.57, 38.24], [-7.96, 4.51, 37.7], [-6.6, 6.47, 36.71], [-9.2, 6.49, 36.43], [-7.93, 0.45, 35.59], [-7.94, 4.48, 34.95], [-6.69, 6.5, 34.23], [-9.18, 6.5, 33.65], [-7.93, 0.46, 32.84], [-7.93, 4.48, 32.31], [-6.67, 6.49, 31.47], [-9.17, 6.51, 30.92], [-7.92, 0.46, 30.15], [-7.94, 4.48, 29.41], [-9.16, 2.46, 28.51], [-9.39, 6.62, 28.41], [-7.86, 0.26, 27.4], [-7.75, 5.75, 26.95], [-13.0, 7.57, 38.24], [-12.95, 4.51, 37.7], [-11.59, 6.47, 36.71], [-14.2, 6.49, 36.43], [-12.93, 0.45, 35.59], [-12.93, 4.48, 34.95], [-11.69, 6.5, 34.23], [-14.18, 6.5, 33.65], [-12.93, 0.46, 32.84], [-12.93, 4.48, 32.31], [-11.69, 6.5, 31.5], [-14.18, 6.5, 30.82], [-12.96, 0.45, 30.18], [-12.92, 4.5, 29.53], [-14.18, 2.48, 28.74], [-0.13, 7.13, 27.22], [-12.94, 0.47, 27.27], [-12.96, 5.78, 27.18]], "largest_force_eV_per_A": 0.12}, "notes_on_the_results": {"warnings": ["Bi₂O₃'s bare levels, and so the dipole, are those of its partly filled plane, and may be far from a real surface's. So may the line-up, where the crystals hardly bond.", "The joined cell has rearranged, moving an atom of Bi in Bi₂O₃ by 1.4 Å and an atom of Si in TiSi₂ by 2.6 Å, and another search could end elsewhere.", "The crystals have begun to react or mix, and the values include that. These atoms have lost at least half of their shortest bonds to their own crystal, and are bonded to the other: 1 Bi of Bi₂O₃ (from O to Ti) and 1 O of Bi₂O₃ (from Bi to Ti).", "The comparison with measurements had no search of the whole zone, and took every spin–orbit shift from r²SCAN, so it doesn't test how the edges of Bi₂O₃ are found here."]}, "run_times": ["structure search with the learned potential PET-MAD and D3 (248 atoms): 1,092 s on 16 vCPUs (AMD EPYC).", "r²SCAN+rVV10 potentials and edges of a bulk crystal in our DFT code (20 atoms): 8 s on 16 vCPUs (AMD EPYC).", "HSE06 band edges of a bulk crystal in our DFT code (20 atoms): 19 s on 60 vCPUs (Intel Xeon).", "r²SCAN+rVV10 relaxation of a slab in our DFT code, 3 runs (108 to 248 atoms): 124 to 1,693 s each on 16 vCPUs (AMD EPYC).", "r²SCAN+rVV10 single point of a slab in our DFT code (248 atoms): 354 s on 60 vCPUs (Intel Xeon).", "r²SCAN+rVV10 single point of a slab in our DFT code, 2 runs (108 to 140 atoms): 81 to 119 s each on 16 vCPUs (AMD EPYC).", "HSE06 band edges of Bi₂O₃, at listed points and over the zone, in our DFT code (20 atoms): 18 s on 16 vCPUs (AMD EPYC).", "HSE06 band edges of Bi₂O₃ over the zone, without and with spin–orbit coupling, each started from r²SCAN, in our DFT code (20 atoms): 169 s on 16 vCPUs (Intel Xeon)."]}